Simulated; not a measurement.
{"series": "Adsorption of the dimethylaminosilanes on θ-TaN(0001), with a full layer of NH in the places of the next N", "what_changes": "the number of amino groups", "about": "These values are gathered from the members' own records, and the series may have further members that aren't given here. A pair of members is compared in the methods that have both. The methods disagree on it if two put it in opposite orders, each by more than any stated margin, and it's otherwise too close to tell if one is within that margin. Signs are counted likewise. A percentage is null where the mean size is within the margin. Agreement between methods doesn't show that they're right.", "quantities": [{"quantity": "adsorption energy, in eV", "methods_and_checks": ["Plane-wave PAW DFT, with one adsorbate in a periodic slab's cell. A learned potential proposed the poses, r²SCAN+rVV10 relaxed the best, and the other functionals took its lowest structure, which they relaxed again on metals and left as it was elsewhere, so another form may be lower in them. Each value is for the lowest structure found in which the adsorbate stays whole, counted from the clean slab and the free adsorbate, and is negative for binding. A member that reacted in every start, or in effect in its lowest structure, is missing. Reactions weren't searched for and no barrier was calculated, so a member with no remark on a lower product may be only metastable too. Members can also differ in their cell, as each one's coverage shows, and unlike surfaces in their slab's thickness and in how fully they're ended."], "members": [{"member": "SiH4", "note": "1.1 per nm²; no bond to the surface; its class is unchecked against measurements", "r²SCAN+rVV10": -0.22, "rev-vdW-DF2": -0.2, "vdW-DF2": -0.22}, {"member": "SiH3(NMe2)", "note": "1.1 per nm²; hydrogen-bonded; its class is unchecked against measurements", "r²SCAN+rVV10": -0.49, "rev-vdW-DF2": -0.45, "vdW-DF2": -0.47}, {"member": "SiH(NMe2)3", "note": "1.1 per nm²; no bond to the surface; its class is unchecked against measurements", "r²SCAN+rVV10": -0.72, "rev-vdW-DF2": -0.6, "vdW-DF2": -0.65}], "agreement": {"margin": 0.05, "all methods": {"on_each_member's_sign": {"agree": 3, "disagree": 0}, "on_each_pair's_order": {"agree": 3, "disagree": 0}}, "rev-vdW-DF2 against r²SCAN+rVV10": {"on_each_member's_sign": {"agree": 3, "disagree": 0}, "on_each_pair's_order": {"agree": 3, "disagree": 0}, "mean_difference": 0.06, "mean_absolute_difference_as_percent_of_the_mean_size": 12.6, "mean_absolute_difference_in_changes_between_members_as_percent_of_their_mean_size": 20.0}, "vdW-DF2 against r²SCAN+rVV10": {"on_each_member's_sign": {"agree": 3, "disagree": 0}, "on_each_pair's_order": {"agree": 3, "disagree": 0}, "mean_difference": 0.03, "mean_absolute_difference_as_percent_of_the_mean_size": 6.3, "mean_absolute_difference_in_changes_between_members_as_percent_of_their_mean_size": 14.0}}}]}